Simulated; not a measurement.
{"property": "local vibrational modes of a defect", "host": "Hf₀.₅Zr₀.₅O₂ in hafnia's polar orthorhombic form, with Hf and Zr in alternate (001) planes", "formula": "HfZrO4", "defect": "Si on a site of Hf paired with a vacancy of Hf", "symbol": "Si_Hf–v_Hf", "charge": "-4", "space_group_of_the_host": "Pc", "series": ["Local modes of Si on a site of Hf paired with another defect, in Hf₀.₅Zr₀.₅O₂ in hafnia's polar orthorhombic form, with Hf and Zr in alternate (001) planes", "Local modes of Si_Hf–v_Hf in Hf₀.₅Zr₀.₅O₂ in hafnia's polar orthorhombic form, with Hf and Zr in alternate (001) planes, by charge", "Local modes of Si_Hf–v_Hf(-4) across hosts"], "method": "Every value is calculated by DFT, and not measured, in the plane-wave PAW program VASP 6.6.1, and is in the meta-GGA r²SCAN unless it's under another method's name. The cell has 96 sites, on the lattice of r²SCAN in our DFT code, with one mean-value k-point, a cutoff of 500 eV and the PAW files Hf_sv_GW, O_GW_new, Si and Zr_sv_GW. Its charge has a uniform background, and its forces no correction for that. Each run began with a rough one in PBEsol, from neutral atoms, whose mismatch in charge can set off a BRMIX warning there. The form and spin that it starts from were the lowest at this charge in HSE06, in a search of many sites, shapes and spins in our DFT code, on an earlier build, in which this charge is stable for some Fermi levels. That leaves out states whose carrier spreads into the host's bands. Such a search misses a lower form in about 4% of cases. r²SCAN relaxed that start, and moved the light atom (Si#1) by ±0.02 Å along three axes. The other force constants began as the perfect supercell's in r²SCAN, with guessed springs for new bonds. Those that a local mode needs were then calculated, by further moves along it, until at least 95% of it lay along calculated moves. That analysis is by our own code. To compare methods, the screened hybrid HSE06 and the GGAs PBEsol and RPBE were each set to relax the defect in that cell, and to move it there along the highest of those modes, up to three (only the highest of a degenerate set), allowing for a small change in their shape. All keep that one lattice. Each method's own would change its values. There is no dispersion term, spin–orbit coupling, temperature or zero-point expansion of the lattice.", "lab_check": "For modes of heavier atoms, r²SCAN passed a check against 45 measured lines in semiconductors, with none in an oxide. It found no mode for one. Its harmonic values of the rest were 2.0% off on average and 9% at worst, and its changes between defects in one host were 8% off, with the right sign in 269 of the 270 that were over 3%. HSE06 was about 2% off, and PBEsol and RPBE 3 to 4% too low. Over both H and heavier atoms, 45 isotope shifts were 4.6% off. Most of the measured lines were read in abstracts, reviews and tables, and no mode in a gap of the host's bands was among them.", "known_error": "In 95 defects in oxides, nitrides and other crystals with wide gaps, a cell of about twice this size changed local modes by 0.5% on average and 2.6% at most, but for one that relaxed otherwise. A 2×2×2 k-mesh changed those of about 120 defects by 0.2% on average and 3% at most. Harder PAW files at 950 eV changed 115 defects' modes by 0.5% on average and 7% at most. Moving every atom changed three defects' by at most 0.2%. A mode near a band's edge can count as local in one cell and not in another, and one can be missed if it's weakly localised, above all in a gap, or if it lies mostly on a displaced neighbour. Under 1,000 cm⁻¹ HSE06's values, which come from its forces, are now and then rough. ", "definitions": "A local mode here lies outside the perfect crystal's phonon bands (over 1% above their top, or in a gap and 2.5% clear of them), and has at least 30% of its kinetic energy on the light atoms and their neighbours. The defect's other atoms may have modes of their own, which are given apart, and only where they were calculated and lie over 2% above the bands. The point group is that of the atoms within about 3 Å of the defect, to 0.05 Å. Modes that it makes degenerate are given as one, at their mean, since the cell's shape and its k-points can split them, and can lower the point group too. Wavenumbers are harmonic unless they're called anharmonic, and are for each element's commonest isotope. Whether a mode shows in infrared absorption or Raman scattering isn't calculated. A light atom's force constants and own wavenumbers are with every other atom held, along its three principal axes, and aren't lines of a spectrum. Its quartiles are those of the wavenumbers among which its kinetic energy along that axis is shared once all atoms move. Inside the host's bands these are rough, since they rest mostly on the perfect crystal's force constants, and are no sharp lines. A small v is a vacancy.", "structure_in_r²SCAN": {"shape": "One Si lies between the sites, with 4 O at 1.58 to 1.70 Å and 1 Zr at 2.82 Å. A 7-fold site of Hf is empty, 2.01 Å from the Si. A 7-fold site of Hf is empty, 2.05 Å from the Si. The two empty sites are 3.77 Å apart.", "point_group": "C1", "atoms_Å": {"Si#1": "0.000 0.000 0.000", "O#2": "1.034 0.681 -0.986", "O#3": "-1.440 -0.077 -0.801", "O#4": "-0.257 0.755 1.455", "O#5": "0.193 -1.524 0.738", "Zr#6": "-1.274 -0.945 2.335"}, "largest_force_left_eV/Å": 0.009}, "electrons_in_r²SCAN": {"net_spin_μB": 0, "least_gap_within_one_spin_at_the_k_point_eV": 4.36, "energies_of_other_net_spins_above_it_unrelaxed_eV": {"2 μB": 4.44}}, "top_of_the_host's_phonon_bands_in_r²SCAN": "784 cm⁻¹, from the force constants of a perfect cell of 144 sites. Those lack the long-range field of the longest longitudinal optical waves, which may lie higher, or in a gap. Without that field a gap among the optical bands can also close, and a mode in it then isn't listed.", "local_modes": [{"r²SCAN_wavenumber_cm⁻¹": 1045, "degeneracy": 1, "lies": "33% above the host's phonon bands", "motion": "It mainly stretches O#2–Si#1.", "shares_of_its_kinetic_energy": {"O#2": 0.58, "Si#1": 0.39}, "moves_for_a_longest_of_1": {"Si#1": "-0.38 -0.25 0.42", "O#2": "0.63 0.44 -0.63", "O#4": "0.03 -0.05 -0.08", "O#5": "0.00 0.06 -0.03"}, "changes_of_bonds_with_those_moves": {"Si#1–O#2": 1.62, "Si#1–O#3": -0.14, "Si#1–O#4": -0.42, "Si#1–O#5": -0.43, "Si#1–Zr#6": -0.63}, "isotopes_in_r²SCAN": [{"change": "³⁰Si in place of ²⁸Si at Si#1", "wavenumber_cm⁻¹": 1032, "shift_cm⁻¹": -13.4}, {"change": "¹⁸O in place of ¹⁶O at O#2", "wavenumber_cm⁻¹": 1012, "shift_cm⁻¹": -33.1}], "by_method_cm⁻¹": {"r²SCAN": 1045, "HSE06": 1052, "PBEsol": 1016, "RPBE": 1028}, "methods'_range_as_%_of_their_mean": 3.5}, {"r²SCAN_wavenumber_cm⁻¹": 872, "degeneracy": 1, "lies": "11% above the host's phonon bands", "motion": "It mainly stretches O#3–Si#1.", "shares_of_its_kinetic_energy": {"O#3": 0.56, "Si#1": 0.31, "O#4": 0.03}, "moves_for_a_longest_of_1": {"Si#1": "0.42 0.12 0.35", "O#2": "0.03 0.01 -0.05", "O#3": "-0.89 -0.13 -0.44", "O#4": "-0.01 -0.17 -0.17"}, "changes_of_bonds_with_those_moves": {"Si#1–O#3": 1.54, "Si#1–O#4": -0.52}, "isotopes_in_r²SCAN": [{"change": "³⁰Si in place of ²⁸Si at Si#1", "wavenumber_cm⁻¹": 864, "shift_cm⁻¹": -8.7}, {"change": "¹⁸O in place of ¹⁶O at O#3", "wavenumber_cm⁻¹": 850, "shift_cm⁻¹": -22.5}], "by_method_cm⁻¹": {"r²SCAN": 872, "HSE06": 882, "PBEsol": 846, "RPBE": 849}, "methods'_range_as_%_of_their_mean": 4.2}, {"r²SCAN_wavenumber_cm⁻¹": 828, "degeneracy": 1, "lies": "6% above the host's phonon bands, but so near them that the longest longitudinal optical waves, which the cell lacks, may reach it", "motion": "It mainly stretches O#4–Si#1.", "shares_of_its_kinetic_energy": {"O#4": 0.53, "Si#1": 0.13, "O#3": 0.1, "O#2": 0.07, "O#5": 0.07}, "moves_for_a_longest_of_1": {"Si#1": "0.10 -0.16 -0.32", "O#2": "0.22 0.19 -0.22", "O#3": "-0.40 -0.07 -0.18", "O#4": "-0.03 0.61 0.79", "O#5": "0.01 -0.34 0.10"}, "changes_of_bonds_with_those_moves": {"Si#1–O#2": 0.17, "Si#1–O#3": 0.36, "Si#1–O#4": 1.34, "Si#1–O#5": 0.33, "Si#1–Zr#6": 0.25}, "isotopes_in_r²SCAN": [{"change": "³⁰Si in place of ²⁸Si at Si#1", "wavenumber_cm⁻¹": 825, "shift_cm⁻¹": -3.6}, {"change": "¹⁸O in place of ¹⁶O at O#4", "wavenumber_cm⁻¹": 804, "shift_cm⁻¹": -24.1}], "by_method_cm⁻¹": {"r²SCAN": 828, "HSE06": 844, "PBEsol": 802, "RPBE": 799}, "methods'_range_as_%_of_their_mean": 5.4}], "light_atoms_in_r²SCAN": [{"atom": "Si#1", "neighbours_Å": {"O#2": 1.582, "O#3": 1.65, "O#4": 1.659, "O#5": 1.704, "Zr#6": 2.823}, "principal_axes": [{"axis": "-0.58 -0.39 0.71", "force_constant_eV/Å²": 59.4, "own_wavenumber_cm⁻¹": 760, "quartiles_cm⁻¹": [420, 660, 1050]}, {"axis": "-0.66 -0.30 -0.69", "force_constant_eV/Å²": 37.6, "own_wavenumber_cm⁻¹": 604, "quartiles_cm⁻¹": [310, 490, 870]}, {"axis": "-0.49 0.87 0.09", "force_constant_eV/Å²": 25.2, "own_wavenumber_cm⁻¹": 495, "quartiles_cm⁻¹": [210, 370, 700]}]}], "bonds_by_method_Å": {"Si#1–O#2": {"r²SCAN": 1.582, "HSE06": 1.582, "PBEsol": 1.594, "RPBE": 1.591}}, "host_crystal": {"primitive_cell_Å": ["0.0000 5.0511 0.0000", "-0.0077 0.0000 5.0781", "5.2654 0.0000 -0.0080"], "supercell_matrices": {"96 sites": [[0, 0, 2], [1, 2, 0], [-2, 0, 1]]}}, "run_times": ["r²SCAN relaxation, force constants and local modes, in VASP, in the small cell (95 atoms): 5,909 s on 16 vCPUs (AMD EPYC).", "HSE06 relaxation and displacements, in VASP, in the small cell (95 atoms): 11,405 s on 32 vCPUs (AMD EPYC).", "PBEsol relaxation and displacements, in VASP, in the small cell (95 atoms): 2,178 s on 16 vCPUs (AMD EPYC).", "RPBE relaxation and displacements, in VASP, in the small cell (95 atoms): 2,647 s on 16 vCPUs (AMD EPYC).", "r²SCAN single point at another spin, in VASP, in the small cell (95 atoms): 573 s on 16 vCPUs (AMD EPYC)."]}